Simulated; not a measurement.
{"formula": "K4AgAt3", "space_group": "Cmmm", "property": "relaxed structure and formation energy", "method": {"name": "r²SCAN+rVV10", "program": "our DFT code", "known_error": "On compounds with a large volume per atom in our tests, it missed measured formation enthalpies by 0.06 eV per atom and volumes by 1.7% on average."}, "notes": ["A learned potential took the relaxation's first steps, and DFT finished it. No distortion of lower symmetry was looked for, except any that an order of spins or orbitals brings, so the crystal may be unstable against one.", "The values with spin–orbit coupling rest on a further run, with no atom moved. All the others leave it out. In our tests on six compounds, our DFT code and VASP differed by 0.01 eV per atom on average in the coupling's effect on the formation energy.", "The hull is built from a list of measured and predicted phases of these elements, in the same method. Most of those were relaxed by a learned potential and then loosely by DFT, which in a few left the potential's cell as it was.", "A label such as K1 counts that element's sites, in the structure's order.", "The formation energy is relative to bcc K, fcc Ag and solid At₂ (a calculated form, as the solid has never been made).", "Our list of phases has no other structure of this formula, so none was compared.", "Nearly all the compounds of At from which the hull is built are copies of like elements' compounds, so a missing competing phase is likelier than usual.", "Spin–orbit coupling, left out unless a result names it, is strong in At. In our r²SCAN tests it raised four astatides' formation energies by 0.2 eV per At atom, lowered KAtF₄'s by as much, and narrowed the astatides' gaps by up to 0.9 eV.", "Astatine has no stable isotope, so this crystal is radioactive.", "The gap in r²SCAN+rVV10 is typically 20 to 30% too narrow, by our tests."], "structure": {"cell": {"a": 10.077, "b": 14.23, "c": 5.021}, "sites": [["K", "4g", 0.2564, 0, 0], ["K", "4j", 0, 0.2534, 0.5], ["Ag", "2c", 0.5, 0, 0.5], ["At", "2d", 0, 0, 0.5], ["At", "4e", 0.25, 0.25, 0]], "relaxed_in": "r²SCAN+rVV10", "before_relaxation": {"source": "a guess, made by putting other elements into a known structure and scaling its cell", "space_group": "Cmmm", "cell": {"a": 10.229, "b": 14.454, "c": 5.105}, "sites": [["K", "4g", 0.2557, 0, 0], ["K", "4j", 0, 0.2532, 0.5], ["Ag", "2c", 0.5, 0, 0.5], ["At", "2d", 0, 0, 0.5], ["At", "4e", 0.25, 0.25, 0]]}}, "values": {"formation_energy_eV_per_atom": -1.035, "energy_above_hull_meV_per_atom": 83, "band_gap_eV": 2.08, "gap_is_direct": true, "least_direct_gap_eV": 2.08, "density_g_per_cm3": 4.12, "volume_Å3_per_atom": 45.0, "magnetic_order": "none", "formation_energy_with_spin_orbit_eV_per_atom": -0.947, "band_gap_with_spin_orbit_eV": 2.05, "least_direct_gap_with_spin_orbit_eV": 2.05, "dimensions_of_bonding": 3, "is_polar": false, "nearest_neighbours_Å": {"K–Ag": 3.51, "K–At": 3.56}, "neighbours": {"K1": "2 Ag at 3.51 Å and 4 At (2 at 3.56 and 2 at 3.60 Å)", "K2": "1 Ag at 3.51 Å and 5 At (4 at 3.56 and 1 at 3.61 Å)", "Ag": "6 K at 3.51 Å [octahedron]", "At1": "6 K (4 at 3.60 and 2 at 3.61 Å)", "At2": "6 K at 3.56 Å"}, "lowest_mixture_of_other_formulas": [{"formula": "KAt", "space_group": "Fm-3m", "share_of_atoms": 0.75, "formation_energy_eV_per_atom": -1.491, "structure_is_by_analogy": true}, {"formula": "Ag", "share_of_atoms": 0.125}, {"formula": "K", "share_of_atoms": 0.125}], "energy_above_that_mixture_meV_per_atom": 83}, "notes_on_the_results": {"notes": ["No moments survive from a start with parallel spins.", "The band gap is direct, at the zone-boundary point k = (0, 0, 0.5). Here k is in the reciprocal axes of the conventional cell."]}, "run_times": {"relaxation_and_ground_state": ["The learned potential PET-MAD, first guess at the structure, which DFT may not use (8 atoms): 8 s on 4 vCPUs (Intel Xeon).", "Our DFT code, r²SCAN+rVV10 single point, 2 runs (8 atoms): 24 s (16 k-points) and 81 s (32 k-points, spin-polarised) on 4 vCPUs (Intel Xeon).", "Our DFT code, r²SCAN+rVV10 relaxation (8 atoms, 32 k-points, 24 steps): 9.7 min on 4 vCPUs (Intel Xeon).", "Our DFT code, r²SCAN+rVV10 relaxation (8 atoms, 120 k-points, 2 steps): 12 s on 16 vCPUs (Intel Xeon).", "Our DFT code, r²SCAN+rVV10 single point with band energies, 2 runs (8 atoms, 32 k-points): 30 s (bands at 4 k-points) and 50 s (bands at 34 k-points) on 4 vCPUs (Intel Xeon).", "Our DFT code, r²SCAN+rVV10+SOC single point with band energies (8 atoms, 16 k-points, bands at 8 k-points): 62 s on 16 vCPUs (Intel Xeon).", "Together these used 71 vCPU-minutes."]}}